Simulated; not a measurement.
{"formula": "ZnNb4Te8", "space_group": "F-43m", "property": "Bader charges", "method": {"name": "r²SCAN+rVV10, with Bader's analysis of the density", "program": "our DFT code", "known_error": "In our tests on over 100 crystals, our DFT code's and VASP's mean charges of an element differed by 0.01 e in the median, and by about 0.3 e at most, in perchlorates, where our DFT code's match a calculation with all the electrons."}, "notes": ["A Bader charge is not an oxidation state: in a salt it's usually smaller, and in an alloy it also counts how the atoms share the space.", "Our own script averages the atoms' charges, and gives any maximum of the density on a bond between two like atoms of a non-metal or metalloid to those atoms.", "The values leave out spin–orbit coupling.", "The remaining notes are on the crystal's structure and ground state.", "r²SCAN+rVV10 can choose the wrong magnetic order, or give one to a crystal that really has none."], "caution": "The crystal's structure or ground state is in some doubt; see the notes after the results.", "values": {"mean_charges_e": {"Zn": 0.54, "Nb": 1.21, "Te": -0.67}, "mean_basin_volumes_Å3": {"Zn": 16.9, "Nb": 16.0, "Te": 33.7}}, "structure": {"cell": {"a": 11.188}, "sites": [["Zn", "4a", 0, 0, 0], ["Nb", "16e", 0.3975, 0.3975, 0.3975], ["Te", "16e", 0.1352, 0.1352, 0.1352], ["Te", "16e", 0.6366, 0.6366, 0.6366]], "relaxed_in": "r²SCAN+rVV10", "starting_structure": "a guess, made by putting other elements into another crystal's structure, and relaxing or resizing it with learned potentials"}, "ground_state": {"method": "r²SCAN+rVV10", "program": "our DFT code", "energy_above_hull_meV_per_atom": 20, "magnetic_order": "ferrimagnetic"}, "notes_on_the_results": {"notes": ["The remaining notes are on the crystal's structure and ground state.", "In its magnetic order, a distortion shifts atoms by up to 0.01 Å, which is averaged out in the structure that is given.", "Calculated moments can open a gap as narrow as this crystal's in one that is really a metal, as r²SCAN's do in TaSe₂, though a real gap may also be wider."]}, "run_times": {"this_property": ["Our DFT code, r²SCAN+rVV10 single point with Bader charges, 2 runs (13 atoms, 432 k-points, spin-polarised): 1.7 to 2.0 min each on 16 vCPUs."]}}